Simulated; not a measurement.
{"property": "local vibrational modes of a defect", "host": "bixbyite Y₂O₃", "formula": "Y2O3", "defect": "Al on a site of Y", "symbol": "Al_Y", "charge": "-1", "space_group_of_the_host": "Ia-3", "series": ["Local modes of an atom on a site of Y in bixbyite Y₂O₃", "Local modes of Al_Y in bixbyite Y₂O₃, by charge", "Local modes of Al_Y(-1) across hosts"], "method": "Every value is calculated by DFT, and not measured, in the plane-wave PAW program VASP 6.6.1, and is in the meta-GGA r²SCAN unless it's under another method's name. The cell has 80 sites, on the lattice of r²SCAN in our DFT code, with one mean-value k-point, a cutoff of 500 eV and the PAW files Al, O_GW_new and Y_sv. Its charge has a uniform background, and its forces no correction for that. Each run began with a rough one in PBEsol, from neutral atoms, whose mismatch in charge can set off a BRMIX warning there. The form and spin that it starts from were the lowest at this charge in HSE06, in a search of many sites, shapes and spins in our DFT code, on an earlier build, in which this charge is stable for some Fermi levels. That leaves out states whose carrier spreads into the host's bands. Such a search misses a lower form in about 4% of cases. r²SCAN relaxed that start, and moved the light atom (Al#1) by ±0.02 Å along three axes. The other force constants began as the perfect supercell's in r²SCAN, with guessed springs for new bonds. Those that a local mode needs were then calculated, by further moves along it, until at least 95% of it lay along calculated moves. That analysis is by our own code. To compare methods, the screened hybrid HSE06 and the GGAs PBEsol and RPBE were each set to relax the defect in that cell, and to move it there along the highest of those modes, up to three (only the highest of a degenerate set), allowing for a small change in their shape. All keep that one lattice. Each method's own would change its values. There is no dispersion term, spin–orbit coupling, temperature or zero-point expansion of the lattice.", "lab_check": "For modes of heavier atoms, r²SCAN passed a check against 45 measured lines in semiconductors, with none in an oxide. It found no mode for one. Its harmonic values of the rest were 2.0% off on average and 9% at worst, and its changes between defects in one host were 8% off, with the right sign in 269 of the 270 that were over 3%. HSE06 was about 2% off, and PBEsol and RPBE 3 to 4% too low. Over both H and heavier atoms, 45 isotope shifts were 4.6% off. Most of the measured lines were read in abstracts, reviews and tables, and no mode in a gap of the host's bands was among them.", "known_error": "In 95 defects in oxides, nitrides and other crystals with wide gaps, a cell of about twice this size changed local modes by 0.5% on average and 2.6% at most, but for one that relaxed otherwise. A 2×2×2 k-mesh changed those of about 120 defects by 0.2% on average and 3% at most. Harder PAW files at 950 eV changed 115 defects' modes by 0.5% on average and 7% at most. Moving every atom changed three defects' by at most 0.2%. A mode near a band's edge can count as local in one cell and not in another, and one can be missed if it's weakly localised, above all in a gap, or if it lies mostly on a displaced neighbour. Under 1,000 cm⁻¹ HSE06's values, which come from its forces, are now and then rough. ", "definitions": "A local mode here lies outside the perfect crystal's phonon bands (over 1% above their top, or in a gap and 2.5% clear of them), and has at least 30% of its kinetic energy on the light atoms and their neighbours. The defect's other atoms may have modes of their own, which are given apart, and only where they were calculated and lie over 2% above the bands. The point group is that of the atoms within about 3 Å of the defect, to 0.05 Å. Modes that it makes degenerate are given as one, at their mean, since the cell's shape and its k-points can split them, and can lower the point group too. Wavenumbers are harmonic unless they're called anharmonic, and are for each element's commonest isotope. Whether a mode shows in infrared absorption or Raman scattering isn't calculated. A light atom's force constants and own wavenumbers are with every other atom held, along its three principal axes, and aren't lines of a spectrum. Its quartiles are those of the wavenumbers among which its kinetic energy along that axis is shared once all atoms move. Inside the host's bands these are rough, since they rest mostly on the perfect crystal's force constants, and are no sharp lines. A small v is a vacancy.", "structure_in_r²SCAN": {"shape": "One Al lies on a 6-fold site of Y, with 4 O at 1.85 to 1.89 Å.", "point_group": "C1, but within 0.15 Å of C2", "atoms_Å": {"Al#1": "0.000 0.000 0.000", "O#2": "1.202 0.953 -1.029", "O#3": "-0.833 -1.160 -1.177", "O#4": "1.187 -0.963 1.049", "O#5": "-0.857 1.128 1.247", "O#6": "-1.657 1.624 -1.470", "O#7": "-1.719 -1.739 1.471"}, "largest_force_left_eV/Å": 0.005}, "electrons_in_r²SCAN": {"net_spin_μB": 1, "least_gap_within_one_spin_at_the_k_point_eV": 1.22, "energies_of_other_net_spins_above_it_unrelaxed_eV": {"3 μB": 4.78}}, "top_of_the_host's_phonon_bands_in_r²SCAN": "619 cm⁻¹, from the force constants of a perfect cell of 160 sites. Those lack the long-range field of the longest longitudinal optical waves, which may lie higher, or in a gap. Without that field a gap among the optical bands can also close, and a mode in it then isn't listed.", "local_modes": [{"r²SCAN_wavenumber_cm⁻¹": 636, "degeneracy": 1, "lies": "3% above the host's phonon bands, but so near them that the longest longitudinal optical waves, which the cell lacks, may reach it", "motion": "It's mostly a motion of other atoms, with under a tenth of its kinetic energy on Al#1.", "shares_of_its_kinetic_energy": {"O#2": 0.17, "O#7": 0.12, "O#6": 0.12, "Al#1": 0.09, "O#4": 0.05}, "moves_for_a_longest_of_1": {"Al#1": "-0.51 -0.16 0.11", "O#2": "0.64 0.52 -0.56", "O#3": "0.16 0.13 -0.12", "O#4": "0.36 -0.22 0.31", "O#5": "0.14 -0.05 0.09", "O#6": "0.45 -0.09 -0.70", "O#7": "0.33 0.22 0.75"}, "changes_of_bonds_with_those_moves": {"Al#1–O#2": 1.48, "Al#1–O#3": -0.34, "Al#1–O#4": 0.7, "Al#1–O#5": -0.24}, "by_method_cm⁻¹": {"r²SCAN": 636, "HSE06": 632, "PBEsol": 606, "RPBE": 622}, "methods'_range_as_%_of_their_mean": 4.7}], "modes_above_the_bands_on_the_defect's_other_atoms": [{"r²SCAN_wavenumber_cm⁻¹": 648, "atom_with_the_largest_share": "O (37%), 2.9 Å from the nearest light atom, with Y at 2.15 Å, Y at 2.17 Å and Y at 2.18 Å"}], "light_atoms_in_r²SCAN": [{"atom": "Al#1", "neighbours_Å": {"O#2": 1.847, "O#3": 1.851, "O#4": 1.854, "O#5": 1.888}, "principal_axes": [{"axis": "0.30 0.58 0.76", "force_constant_eV/Å²": 19.2, "own_wavenumber_cm⁻¹": 440, "quartiles_cm⁻¹": [270, 460, 550]}, {"axis": "0.79 0.30 -0.54", "force_constant_eV/Å²": 17.1, "own_wavenumber_cm⁻¹": 415, "quartiles_cm⁻¹": [250, 410, 510]}, {"axis": "0.54 -0.76 0.37", "force_constant_eV/Å²": 15.3, "own_wavenumber_cm⁻¹": 392, "quartiles_cm⁻¹": [220, 360, 490]}]}], "bonds_by_method_Å": {"mean from Al#1 to O#2, O#3, O#4 and O#5": {"r²SCAN": 1.86, "HSE06": 1.863, "PBEsol": 1.881, "RPBE": 1.875}}, "host_crystal": {"primitive_cell_Å": ["5.3045 5.3045 5.3045", "5.3045 -5.3045 -5.3045", "-5.3045 5.3045 -5.3045"], "supercell_matrices": {"80 sites": [[1, 0, 1], [0, 1, 1], [-1, -1, 0]]}}, "run_times": ["r²SCAN relaxation, force constants and local modes, in VASP, in the small cell (80 atoms): 8,921 s on 16 vCPUs (AMD EPYC).", "HSE06 relaxation and displacements, in VASP, in the small cell (80 atoms): 6,107 s on 32 vCPUs (AMD EPYC).", "PBEsol relaxation and displacements, in VASP, in the small cell (80 atoms): 798 s on 16 vCPUs (AMD EPYC).", "RPBE relaxation and displacements, in VASP, in the small cell (80 atoms): 1,006 s on 16 vCPUs (Intel Xeon).", "r²SCAN single point at another spin, in VASP, in the small cell (80 atoms): 297 s on 16 vCPUs (AMD EPYC)."]}